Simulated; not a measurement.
{"material": "Pbcn Mo₂C(010) on P6₃/mmc Na₃Sb(10-10)", "family": "metals on semiconductors and insulators", "design": {"substrate": "Na3Sb", "film": "Mo2C", "fit": 1}, "method": "One abrupt interface between two stoichiometric slabs in vacuum, at 0 K, with the film strained to the substrate. Indices are on the axes of each space group's standard setting. Each crystal was relaxed beforehand in r²SCAN+rVV10 in VASP. The learned potential PET-MAD ranked its faces and endings, and with D3 chose the arrangement, and but for magnetic metals and some other magnets set the film's thinning and inner displacements and each slab's far face, which DFT holds as they are. r²SCAN+rVV10 in our DFT code (PAW, 480 eV, dipole correction) relaxed up to 6 Å on each side of the interface, and the same atoms of each slab alone, for up to three pairs of endings. The values are those of the pair with the highest work of separation less the cost of its two cuts, which is the potential's less what the bare slabs gain in DFT. Band edges are those of the unstrained bulk crystals in HSE06, plus any spin–orbit shift from r²SCAN in VASP, lined up by the atoms' potentials in each slab's middle, and followed to the interface along any field there.", "check_against_measurements": {"summary": "The barriers were compared with published measurements on 249 pairs, whatever face was measured and with a pair's two barriers related by its measured gap, and were 0.45 eV off for electrons and 0.53 for holes (root mean square), with the largest misses on wide gaps. Their differences between two substrates under one metal beat predicting none, though for electrons only narrowly without the gaps of over 5 eV, but those between two metals on one substrate didn't: they were 0.44 eV off against 0.38, though 70% of those measured at 0.2 eV or more had the right sign. The works were compared with those of 62 pairs, mostly from liquid drops on ceramics or glass and then raised by 28% (the median by which the solid metals' calculated surface energies exceed their liquids' measured surface tensions), and were 0.76 J/m² too high on average, most of all on nitrides, SiC and diamond, and their differences were worse than predicting none (1.04 against 0.54 J/m²). The dipole is unchecked. Where two metals' barriers were calculated to differ by 0.65 eV or more, the measured difference was typically a third of that, so a ranking of metals is the calculation's, and may not hold in real contacts. The 25 electron barriers that were calculated at 0.6 eV or less, with 1.5 eV or more for holes, were 0.5 eV too low on average. About a fifth of the library was added after this comparison: most of its magnets, ordered alloys and semimetals, every crystal of over 24 atoms, and those with Pr, Nd or a noble gas. Eleven electron barriers with those metals, seven of them Cr's, were then 0.77 eV off, or 0.43 without Cr on BN, which was 2.2 eV too low. Three more were stopped unfinished.", "properties": {"electron barrier": {"bar": "missed, with an error in a change of substrate of 0.63 eV, against a bar of 0.40 and 1.31 for predicting no change", "least_change_taken_as_resolved": "0.65 eV"}, "hole barrier": {"bar": "missed, with an error in a change of substrate of 0.80 eV, against a bar of 0.40 and 1.71 for predicting no change", "least_change_taken_as_resolved": "0.8 eV"}}, "failed": {"a barrier's change between two metals on one substrate": "an error of 0.44 eV, against a bar of 0.40 and 0.38 for predicting no change", "work of separation": "an error in a change of 1.04 J/m², against a bar of 0.45 and 0.54 for predicting no change"}}, "warnings": ["Nothing tests whether the two crystals would react, or whether this interface could be grown. Other faces, endings or oxygen contents can give very different values."], "caution": "Some of these results are doubtful; see the notes after them.", "substrate": {"formula": "Na3Sb", "space_group": "P6_3/mmc", "lattice_lengths_A": [5.298, 5.298, 9.427], "face": "(10-10)", "cells_in_the_ending": 1, "outer_planes_before_relaxing": "Na, Na₂Sb at 1.5 Å", "hse06_gap_eV": 0.89, "r2scan_rvv10_gap_without_spin_orbit_coupling_eV": 0.99, "spin_orbit_coupling_included": true, "bare_ionisation_energy_eV": 2.98, "bare_electron_affinity_eV": 2.09}, "film": {"formula": "Mo2C", "space_group": "Pbcn", "lattice_lengths_A": [4.721, 6.046, 5.207], "face": "(010)", "cells_in_the_ending": 1, "outer_planes_before_relaxing": "Mo₂C, Mo₂C at 1.5 Å", "note": "The lattice lengths are the unstrained crystal's, and the bare levels the strained film's.", "bare_work_function_eV": 4.19}, "fit": "2 cells of Mo₂C(010) on 1 of Na₃Sb(10-10), with [001] along [1-210], in 49.9 Å² and 88 atoms; the film is strained by +1.7% and −0.2% in the plane and −0.7% along its normal", "values": {"electron_barrier_eV": -0.4, "hole_barrier_eV": 1.29, "work_of_separation_J_per_m2": 1.32, "shortest_distance_across_A": 2.38, "interface_dipole_eV": 2.5}, "standard_errors": {"work_of_separation_J_per_m2": 0.02, "electron_barrier_eV": 0.4, "hole_barrier_eV": 0.4, "interface_dipole_eV": 0.41, "shortest_distance_across_A": 0.02}, "definitions": {"electron_barrier_eV": "The substrate's conduction edge less the Fermi level.", "hole_barrier_eV": "The Fermi level less the substrate's valence edge.", "work_of_separation_J_per_m2": "The energy to part the interface into two relaxed slabs, with the film still strained.", "shortest_distance_across_A": "The shortest distance between an atom of the substrate and one of the film.", "interface_dipole_eV": "How far joining raises the film's levels against the substrate's, from where a common vacuum level puts them.", "standard_errors": "Rough allowances for tied endings, a field in a slab, charge in r²SCAN's bands or a semimetal's gap on the k-mesh. They aren't statistical, and leave out the method's own error."}, "search": ["the learned potential PET-MAD, with D3's dispersion, relaxed 32 placings of 2 pairs of endings, and has a work of separation of 1.47 J/m² for this one", "Na₃Sb ends, before relaxing and in one cell of its face, in Na, Na₂Sb at 1.5 Å", "Mo₂C ends, before relaxing and in one cell of its face, in Mo₂C, Mo₂C at 1.5 Å"], "other_endings": ["in the same DFT with Mo₂C ending in another arrangement of the same planes, which ranks 0.00 J/m² behind: electron barrier −0.34 eV, hole barrier 1.23 eV, dipole +2.68 eV and work of separation 1.36 J/m² (its joined cell's furthest atom, of Na, moved 2.48 Å; less sure, for charge in r²SCAN's own bands, a negative barrier and a rearranged joined cell)", "another pair of endings ties with the first, in this ranking or in the potential's alone, so its values could have come first"], "bonding": "shortest distance across 2.38 Å (C–Na, the film's atom first); contacts within 1.17 times their covalent radii and 0.7 Å of both atoms' shortest: C–Na 6.0 per nm² at 2.38–2.52 Å, Mo–Sb 6.0 per nm² at 2.78–3.34 Å", "structure": {"cell_A": [[5.298, 0.0, 0.0], [0.0, 9.427, 0.0], [0.0, 0.0, 48.0]], "symbols": "Na Na Na Sb Na Na Sb Na Na Na Na Sb Na Na Sb Na Na Na Na Sb Na Na Sb Na Na Na Na Sb Na Na Sb Na Na Na Na Sb Na Na Sb Na C Mo Mo Mo Mo C C Mo Mo Mo Mo C C Mo Mo Mo Mo C C Mo Mo Mo Mo C C Mo Mo Mo Mo C C Mo Mo Mo Mo C C Mo Mo Mo Mo C C Mo Mo Mo Mo C", "substrate_atoms": 40, "positions_from_the_learned_potential_A": [[2.65, 7.08, 6.92], [5.3, 3.99, 8.47], [0.0, 0.72, 8.47], [0.0, 7.07, 8.4], [2.64, 5.5, 9.93], [2.65, 8.64, 9.93], [2.65, 2.36, 9.71], [0.0, 7.06, 11.44], [0.0, 2.35, 11.39], [2.65, 3.92, 12.94], [2.65, 0.79, 12.94], [2.65, 7.07, 12.94], [0.0, 5.5, 14.47], [0.0, 8.64, 14.47], [0.0, 2.36, 14.47], [2.65, 7.07, 16.0], [2.65, 2.36, 16.0], [5.3, 3.92, 17.53], [5.3, 0.79, 17.53], [5.3, 7.07, 17.53], [2.65, 5.5, 19.06], [2.65, 8.64, 19.06], [2.65, 2.36, 19.06], [5.3, 7.07, 20.59], [5.3, 2.36, 20.59], [2.65, 3.92, 22.12], [2.65, 0.79, 22.12], [2.65, 7.07, 22.12], [0.0, 5.5, 23.65], [0.0, 8.64, 23.65], [0.0, 2.36, 23.65], [2.5, 7.1, 25.19], [2.87, 2.29, 25.33], [0.77, 4.26, 26.36], [0.56, 0.6, 26.25], [5.02, 7.12, 26.77], [4.14, 4.58, 28.53], [2.18, 7.27, 28.57], [1.33, 2.34, 28.65], [4.13, 0.29, 28.62], [0.64, 6.06, 41.08], [2.2, 7.3, 40.77], [4.37, 4.82, 40.77], [1.55, 4.79, 39.57], [5.02, 7.33, 39.57], [3.28, 6.06, 39.59], [0.63, 3.7, 37.99], [4.17, 4.91, 38.0], [2.39, 7.2, 38.0], [5.01, 7.21, 36.55], [1.54, 4.91, 36.55], [3.28, 3.7, 36.54], [0.62, 6.07, 35.02], [2.36, 7.28, 34.98], [4.18, 4.86, 35.0], [1.52, 4.86, 33.59], [5.04, 7.28, 33.55], [3.27, 6.09, 33.54], [0.63, 3.7, 32.04], [4.2, 4.99, 32.0], [2.34, 7.17, 31.96], [4.85, 7.16, 30.71], [1.69, 4.85, 30.75], [3.31, 3.68, 30.56], [0.64, 1.35, 41.08], [2.2, 2.59, 40.77], [4.37, 0.1, 40.77], [1.55, 0.08, 39.57], [5.02, 2.61, 39.57], [3.28, 1.35, 39.59], [0.63, 8.41, 37.99], [4.17, 0.2, 38.0], [2.39, 2.49, 38.0], [5.01, 2.5, 36.55], [1.54, 0.2, 36.55], [3.28, 8.42, 36.54], [0.64, 1.33, 35.03], [2.38, 2.55, 34.99], [4.21, 0.12, 35.0], [1.52, 0.11, 33.56], [5.03, 2.55, 33.62], [3.29, 1.31, 33.57], [0.63, 8.42, 31.92], [4.2, 0.22, 32.01], [2.38, 2.43, 32.05], [4.89, 2.49, 30.8], [1.7, 0.3, 30.73], [3.27, 8.44, 30.48]], "relaxed_positions_A": [[2.65, 7.08, 6.92], [5.3, 3.99, 8.47], [0.0, 0.72, 8.47], [0.0, 7.07, 8.4], [2.64, 5.5, 9.93], [2.65, 8.64, 9.93], [2.65, 2.36, 9.71], [0.0, 7.06, 11.44], [0.0, 2.35, 11.39], [2.65, 3.92, 12.94], [2.65, 0.79, 12.94], [2.65, 7.07, 12.94], [0.0, 5.5, 14.47], [0.0, 8.64, 14.47], [0.0, 2.36, 14.47], [2.65, 7.07, 16.0], [2.65, 2.36, 16.0], [5.3, 3.92, 17.53], [5.3, 0.79, 17.53], [5.3, 7.07, 17.53], [2.65, 5.5, 19.06], [2.65, 8.64, 19.06], [2.65, 2.36, 19.06], [5.3, 7.07, 20.59], [5.3, 2.36, 20.59], [2.65, 3.92, 22.12], [2.65, 0.79, 22.12], [2.65, 7.07, 22.12], [0.0, 5.5, 23.65], [0.0, 8.64, 23.65], [0.0, 2.36, 23.65], [2.49, 7.11, 25.21], [2.93, 2.36, 25.47], [0.69, 4.22, 26.41], [0.54, 0.58, 26.29], [5.01, 7.12, 26.71], [4.22, 4.71, 28.66], [2.12, 7.23, 28.6], [1.35, 2.29, 28.67], [4.08, 0.32, 28.65], [0.64, 6.05, 41.14], [2.21, 7.29, 40.83], [4.38, 4.8, 40.83], [1.56, 4.78, 39.63], [5.03, 7.31, 39.63], [3.29, 6.04, 39.65], [0.64, 3.69, 38.05], [4.18, 4.9, 38.06], [2.4, 7.19, 38.06], [5.02, 7.2, 36.61], [1.55, 4.89, 36.61], [3.29, 3.69, 36.6], [0.63, 6.05, 35.06], [2.39, 7.25, 35.06], [4.18, 4.85, 35.06], [1.53, 4.81, 33.65], [5.05, 7.3, 33.63], [3.27, 6.06, 33.57], [0.65, 3.7, 32.09], [4.2, 4.98, 32.02], [2.37, 7.14, 31.98], [4.87, 7.17, 30.76], [1.69, 4.84, 30.79], [3.32, 3.66, 30.59], [0.64, 1.33, 41.14], [2.21, 2.58, 40.83], [4.38, 0.09, 40.83], [1.56, 0.06, 39.63], [5.03, 2.6, 39.63], [3.29, 1.33, 39.65], [0.64, 8.4, 38.05], [4.18, 0.19, 38.06], [2.4, 2.48, 38.06], [5.02, 2.48, 36.61], [1.55, 0.18, 36.61], [3.29, 8.4, 36.6], [0.64, 1.32, 35.06], [2.4, 2.52, 35.07], [4.2, 0.12, 35.06], [1.52, 0.07, 33.62], [5.04, 2.57, 33.67], [3.3, 1.31, 33.59], [0.64, 8.38, 32.0], [4.19, 0.22, 32.03], [2.4, 2.42, 32.08], [4.92, 2.48, 30.85], [1.66, 0.26, 30.78], [3.26, 8.43, 30.51]], "largest_force_eV_per_A": 0.079}, "notes_on_the_results": {"known_limit": "An outer plane is only partly filled on Na₃Sb(10-10) (which keeps Na of a plane of Na₂). Such a face's bare levels may be far from a real surface's, and so may the line-up where the crystals hardly bond. Against measurements of liquid metals on crystals with a gap, this method's works of separation did worse than predicting no change. They are those of ideal, clean faces, and can be many times the measured ones, above all on diamond, SiC and nitrides.", "warnings": ["The Fermi level has reached r²SCAN's own conduction band, whose carriers hold it back, so the barriers are less sure. The edges are read just behind the relaxed atoms.", "A negative barrier's size isn't reliable, since the edges were corrected after the charge had settled, and the k-mesh misses the band's extremum. It means that there is little or no barrier, and that the other is about the gap.", "The joined cell has rearranged, moving an atom of Na in Na₃Sb by 2.6 Å, and another search could end elsewhere."]}, "run_times": ["structure search with the learned potential PET-MAD and D3 (88 atoms): 213 s on 16 vCPUs (AMD EPYC).", "r²SCAN+rVV10 potentials and edges of a bulk crystal in our DFT code (8 atoms): 9 s on 16 vCPUs (AMD EPYC).", "HSE06 band edges of a bulk crystal in our DFT code (8 atoms): 10 s on 16 vCPUs (AMD EPYC).", "r²SCAN+rVV10 relaxation of a slab in our DFT code, 5 runs (40 to 88 atoms): 82 to 315 s each on 16 vCPUs (AMD EPYC, Intel Xeon).", "r²SCAN+rVV10 single point of a slab in our DFT code, 5 runs (40 to 88 atoms): 30 to 601 s each on 16 vCPUs (AMD EPYC, Intel Xeon)."]}